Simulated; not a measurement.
{"formula": "IrZn4", "space_group": "C2/c", "property": "Bader charges", "method": {"name": "r²SCAN, with Bader's analysis of the density", "program": "our DFT code", "known_error": "In our tests on over 100 crystals, our DFT code's and VASP's mean charges of an element differed by 0.01 e in the median, and by about 0.3 e at most, in perchlorates, where our DFT code's match a calculation with all the electrons."}, "notes": ["A Bader charge is not an oxidation state: in a salt it's usually smaller, and in an alloy it also counts how the atoms share the space.", "Our own script averages the atoms' charges, and gives any maximum of the density on a bond between two like atoms of a non-metal or metalloid to those atoms.", "Electrons between the atoms, as in an electride, count as an atom's unless the density has a maximum there.", "The values leave out spin–orbit coupling."], "caution": "The crystal's structure or ground state is in some doubt; see the notes after the results.", "structure": {"cell": {"a": 9.136, "b": 4.717, "c": 6.839, "beta": 110.96}, "sites": [["Ir", "4e", 0, 0.1678, 0.25], ["Zn", "8f", 0.0883, 0.3291, 0.945], ["Zn", "8f", 0.2064, 0.1431, 0.6481]], "relaxed_in": "r²SCAN", "starting_structure": "a guess, made by putting other elements into another crystal's structure, and relaxing or resizing it with learned potentials"}, "values": {"mean_charges_e": {"Ir": -1.15, "Zn": 0.29}, "mean_basin_volumes_Å3": {"Ir": 20.1, "Zn": 12.2}}, "ground_state": {"method": "r²SCAN", "program": "our DFT code", "energy_above_hull_meV_per_atom": 0, "magnetic_order": "none"}, "notes_on_the_results": {"notes": ["The remaining notes are on the crystal's structure and ground state.", "Learned potentials relaxed some other structures of this formula and put them higher, and DFT didn't calculate them, so one may still be lower."]}, "run_times": {"this_property": ["Our DFT code, r²SCAN single point with Bader charges (10 atoms, 720 k-points): 21 s on 16 vCPUs (AMD EPYC)."]}}